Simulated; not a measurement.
{"material": "F-43m InSb(110) on P-31m CdAs₂O₆(10-11)", "family": "junctions of semiconductors and insulators", "design": {"substrate": "CdAs2O6", "film": "InSb", "fit": 1}, "method": "One abrupt interface between two stoichiometric slabs in vacuum, at 0 K, with the film strained to the substrate. Indices are on the axes of each space group's standard setting. Each crystal was relaxed beforehand in r²SCAN+rVV10 in VASP. The learned potential PET-MAD ranked its faces and endings, and with D3 chose the arrangement, and but for magnetic metals and some other magnets set the film's thinning and inner displacements and each slab's far face, which DFT holds as they are. r²SCAN+rVV10 in our DFT code (PAW, 480 eV, dipole correction) relaxed up to 6 Å on each side of the interface, and the same atoms of each slab alone, for up to three pairs of endings. The values are those of the pair with the highest work of separation less the cost of its two cuts, which is the potential's less what the bare slabs gain in DFT. Band edges are those of the unstrained bulk crystals in HSE06, plus any spin–orbit shift from r²SCAN in VASP, lined up by the atoms' potentials in each slab's middle, and followed to the interface along any field there.", "check_against_measurements": {"summary": "The valence offsets were compared with published measurements on 103 pairs, whatever face was measured, and the conduction offsets on 40, many of them derived from measured gaps. They were 0.91 and 0.93 eV off (root mean square). Half of the valence offsets were within 0.38 eV, but 19 missed by over 1 eV, and the worst by 3.9 eV. Sorted afterwards, those with a face that is said to be made neutral by a partly filled plane, or with a warning of a field, did no better than predicting no change, and those with a gap of over 6 eV were about 1.2 eV off. The work and the dipole are unchecked. About a fifth of the library was added after this comparison: most of its magnets, ordered alloys and semimetals, every crystal of over 24 atoms, and those with Pr, Nd or a noble gas.", "properties": {"valence offset": {"bar": "missed, with a mean error in a change of 0.92 eV, against a bar of 0.35 and 1.76 for predicting no change", "least_change_taken_as_resolved": "0.95 eV"}, "conduction offset": {"bar": "missed, with a mean error in a change of 0.70 eV, against a bar of 0.35 and 1.42 for predicting no change", "least_change_taken_as_resolved": "0.95 eV"}}}, "known_limit": "Our DFT code often warns that a k-mesh, which is shifted off Γ, lacks the crystal's symmetry. For 107 bulk crystals with that warning, the HSE06 gaps were within 0.1 eV of VASP's. Its effect on the slabs is untested.", "warnings": ["Nothing tests how far the two crystals would react in time, or whether this interface could be grown. Other faces, endings or oxygen contents can give very different values."], "caution": "Some of these results are doubtful; see the notes after them.", "substrate": {"formula": "CdAs2O6", "space_group": "P-31m", "lattice_lengths_A": [4.844, 4.844, 4.877], "face": "(10-11)", "cells_in_the_ending": 1, "outer_planes_before_relaxing": "O₂, AsO at 0.7 Å, CdO at 1.2 Å, As at 1.6 Å", "on_the_relaxed_bare_face": "each element's outermost atom lies at a depth of 0.0 Å for O, 0.7 Å for As and 1.0 Å for Cd", "hse06_gap_eV": 4.22, "r2scan_rvv10_gap_without_spin_orbit_coupling_eV": 3.05, "spin_orbit_coupling_included": true, "bare_ionisation_energy_eV": 9.32, "bare_electron_affinity_eV": 5.09}, "film": {"formula": "InSb", "space_group": "F-43m", "lattice_lengths_A": [6.528, 6.528, 6.528], "face": "(110)", "cells_in_the_ending": 1, "outer_planes_before_relaxing": "InSb, InSb at 2.3 Å", "on_the_relaxed_bare_face": "each element's outermost atom lies at a depth of 0.0 Å for Sb and 0.8 Å for In", "note": "The lattice lengths are the unstrained crystal's, and the bare levels the strained film's.", "hse06_gap_eV": 0.09, "r2scan_rvv10_gap_without_spin_orbit_coupling_eV": 0.09, "spin_orbit_coupling_included": true, "bare_ionisation_energy_eV": 4.64, "bare_electron_affinity_eV": 4.56}, "fit": "2 cells of InSb(110) on 2 of CdAs₂O₆(10-11), with [1-10] along [1-210], in 62.3 Å² and 148 atoms; the film is strained by +5.0% and −1.4% in the plane and −0.6% along its normal", "values": {"valence_offset_eV": 3.59, "conduction_offset_eV": -0.54, "work_of_separation_J_per_m2": 0.82, "shortest_distance_across_A": 1.95, "interface_dipole_eV": -1.08, "alignment": "straddling (type I), with the lower conduction edge in InSb and the higher valence edge in InSb"}, "standard_errors": {}, "definitions": {"valence_offset_eV": "The film's valence edge less the substrate's.", "conduction_offset_eV": "The film's conduction edge less the substrate's.", "work_of_separation_J_per_m2": "The energy to part the interface into two relaxed slabs, with the film still strained.", "shortest_distance_across_A": "The shortest distance between an atom of the substrate and one of the film.", "interface_dipole_eV": "How far joining raises the film's levels against the substrate's, from where a common vacuum level puts them."}, "search": ["the learned potential PET-MAD, with D3's dispersion, relaxed 32 placings, and has a work of separation of 0.78 J/m² for this one", "CdAs₂O₆ ends, before relaxing and in one cell of its face, in O₂, AsO at 0.7 Å, CdO at 1.2 Å, As at 1.6 Å", "InSb ends, before relaxing and in one cell of its face, in InSb, InSb at 2.3 Å"], "other_endings": [], "bonding": "shortest distance across 1.95 Å (Sb–O, the film's atom first); contacts within 1.17 times their covalent radii and 0.7 Å of both atoms' shortest: Sb–O 1.6 per nm² at 1.95 Å, In–O 3.2 per nm² at 2.16–2.23 Å, Sb–Cd 1.6 per nm² at 2.80 Å", "structure": {"cell_A": [[4.844, 0.0, 0.0], [0.0, 12.866, 0.0], [0.0, 0.0, 53.76]], "symbols": "O O As O Cd O As O O O O As O Cd O As O O O O As O Cd O As O O O O As O Cd O As O O O O As O Cd O As O O O O As O Cd O As O O O O As O Cd O As O O O O As O Cd O As O O O O As O Cd O As O O O O As O Cd O As O O O O As O Cd O As O O O O As O Cd O As O O In Sb In Sb In Sb In Sb In Sb In Sb In Sb In Sb In Sb In Sb In Sb In Sb In Sb In Sb In Sb In Sb In Sb In Sb In Sb In Sb", "substrate_atoms": 108, "positions_from_the_learned_potential_A": [[3.36, 2.79, 6.59], [4.36, 0.32, 6.61], [4.74, 1.81, 7.27], [0.87, 3.44, 7.25], [0.16, 5.67, 7.59], [1.54, 1.26, 7.9], [2.4, 2.89, 8.1], [3.03, 4.58, 8.5], [3.89, 1.98, 8.81], [0.91, 5.59, 9.73], [1.77, 3.04, 9.82], [2.43, 4.7, 10.24], [3.33, 6.26, 10.53], [0.02, 1.94, 10.84], [3.93, 4.03, 11.05], [4.84, 5.6, 11.32], [3.02, 0.85, 11.71], [1.51, 4.7, 11.85], [0.91, 1.88, 12.91], [4.24, 5.73, 13.05], [2.42, 0.99, 13.44], [3.33, 2.56, 13.7], [2.42, 4.66, 13.97], [3.93, 0.33, 14.24], [0.0, 1.9, 14.5], [0.6, 3.59, 14.89], [1.51, 1.01, 15.03], [3.33, 4.61, 16.09], [4.24, 2.03, 16.23], [4.84, 3.72, 16.62], [0.91, 5.29, 16.88], [2.42, 0.96, 17.15], [1.51, 3.06, 17.42], [2.42, 4.63, 17.68], [3.02, 6.32, 18.07], [3.93, 3.74, 18.21], [3.33, 0.92, 19.27], [1.8, 4.78, 19.41], [0.01, 0.03, 19.8], [0.91, 1.61, 20.08], [0.04, 3.69, 20.42], [3.93, 5.78, 20.61], [2.44, 0.95, 20.87], [3.04, 2.64, 21.25], [3.95, 0.04, 21.39], [1.06, 3.72, 22.68], [1.88, 1.07, 22.6], [2.57, 2.74, 23.04], [3.48, 4.31, 23.23], [0.03, 12.82, 23.49], [4.12, 2.03, 23.68], [0.09, 3.65, 24.27], [1.02, 5.85, 24.78], [1.92, 2.65, 24.71], [0.94, 9.22, 6.59], [1.93, 6.75, 6.61], [2.32, 8.25, 7.27], [3.29, 9.87, 7.25], [2.58, 12.1, 7.59], [3.96, 7.69, 7.9], [4.82, 9.32, 8.1], [0.61, 11.01, 8.5], [1.47, 8.41, 8.81], [3.33, 12.02, 9.73], [4.2, 9.48, 9.82], [0.0, 11.13, 10.24], [0.91, 12.7, 10.53], [2.44, 8.37, 10.84], [1.51, 10.46, 11.05], [2.42, 12.03, 11.32], [0.6, 7.28, 11.71], [3.93, 11.14, 11.85], [3.33, 8.31, 12.91], [1.82, 12.17, 13.05], [4.84, 7.42, 13.44], [0.91, 8.99, 13.7], [4.84, 11.09, 13.97], [1.51, 6.76, 14.24], [2.42, 8.33, 14.5], [3.02, 10.02, 14.89], [3.93, 7.44, 15.03], [0.91, 11.05, 16.09], [1.82, 8.47, 16.23], [2.42, 10.16, 16.62], [3.33, 11.73, 16.88], [4.84, 7.4, 17.15], [3.93, 9.5, 17.42], [0.0, 11.07, 17.68], [0.6, 12.76, 18.07], [1.51, 10.18, 18.21], [0.91, 7.35, 19.27], [4.25, 11.2, 19.41], [2.42, 6.44, 19.78], [3.32, 8.02, 20.08], [2.4, 10.14, 20.24], [1.53, 12.24, 20.6], [4.84, 7.34, 20.83], [0.61, 9.0, 21.27], [1.49, 6.45, 21.36], [3.29, 10.04, 22.35], [4.23, 7.47, 22.61], [4.8, 9.15, 22.96], [0.78, 10.76, 23.1], [2.48, 6.26, 23.3], [1.47, 8.64, 23.9], [2.37, 10.21, 23.85], [2.66, 11.58, 24.71], [3.84, 9.22, 24.55], [0.59, 4.5, 46.38], [3.01, 3.21, 47.17], [3.02, 8.23, 44.69], [0.59, 6.68, 44.61], [0.59, 4.97, 42.35], [3.01, 3.42, 42.35], [3.01, 8.19, 40.05], [0.59, 6.63, 40.05], [0.59, 4.97, 37.76], [3.01, 3.42, 37.76], [3.01, 8.19, 35.47], [0.59, 6.63, 35.47], [0.59, 4.97, 33.17], [3.01, 3.42, 33.17], [3.01, 8.19, 30.88], [0.59, 6.63, 30.88], [0.66, 4.9, 28.63], [3.06, 3.38, 28.55], [3.63, 8.27, 26.51], [1.15, 6.74, 26.49], [0.59, 10.94, 46.38], [3.01, 9.64, 47.17], [3.02, 1.8, 44.69], [0.59, 0.25, 44.61], [0.59, 11.41, 42.35], [3.01, 9.85, 42.35], [3.01, 1.76, 40.05], [0.59, 0.2, 40.05], [0.59, 11.41, 37.76], [3.01, 9.85, 37.76], [3.01, 1.76, 35.47], [0.59, 0.2, 35.47], [0.59, 11.41, 33.17], [3.01, 9.85, 33.17], [3.01, 1.76, 30.88], [0.59, 0.2, 30.88], [0.49, 11.45, 28.56], [2.94, 9.92, 28.67], [2.62, 1.54, 26.38], [0.22, 0.12, 26.31]], "relaxed_positions_A": [[3.36, 2.79, 6.59], [4.36, 0.32, 6.61], [4.74, 1.81, 7.27], [0.87, 3.44, 7.25], [0.16, 5.67, 7.59], [1.54, 1.26, 7.9], [2.4, 2.89, 8.1], [3.03, 4.58, 8.5], [3.89, 1.98, 8.81], [0.91, 5.59, 9.73], [1.77, 3.04, 9.82], [2.43, 4.7, 10.24], [3.33, 6.26, 10.53], [0.02, 1.94, 10.84], [3.93, 4.03, 11.05], [4.84, 5.6, 11.32], [3.02, 0.85, 11.71], [1.51, 4.7, 11.85], [0.91, 1.88, 12.91], [4.24, 5.73, 13.05], [2.42, 0.99, 13.44], [3.33, 2.56, 13.7], [2.42, 4.66, 13.97], [3.93, 0.33, 14.24], [0.0, 1.9, 14.5], [0.6, 3.59, 14.89], [1.51, 1.01, 15.03], [3.33, 4.61, 16.09], [4.24, 2.03, 16.23], [4.84, 3.72, 16.62], [0.91, 5.29, 16.88], [2.42, 0.96, 17.15], [1.51, 3.06, 17.42], [2.42, 4.63, 17.68], [3.02, 6.32, 18.07], [3.93, 3.74, 18.21], [3.33, 0.92, 19.27], [1.8, 4.77, 19.4], [0.01, 0.04, 19.8], [0.92, 1.62, 20.07], [0.06, 3.69, 20.49], [3.92, 5.79, 20.6], [2.44, 0.97, 20.87], [3.03, 2.67, 21.23], [3.95, 0.05, 21.39], [1.07, 3.74, 22.69], [1.9, 1.08, 22.6], [2.58, 2.77, 23.04], [3.51, 4.33, 23.23], [0.07, 12.84, 23.51], [4.13, 2.06, 23.66], [0.12, 3.66, 24.28], [0.97, 5.79, 24.72], [1.91, 2.66, 24.7], [0.94, 9.22, 6.59], [1.93, 6.75, 6.61], [2.32, 8.25, 7.27], [3.29, 9.87, 7.25], [2.58, 12.1, 7.59], [3.96, 7.69, 7.9], [4.82, 9.32, 8.1], [0.61, 11.01, 8.5], [1.47, 8.41, 8.81], [3.33, 12.02, 9.73], [4.2, 9.48, 9.82], [0.0, 11.13, 10.24], [0.91, 12.7, 10.53], [2.44, 8.37, 10.84], [1.51, 10.46, 11.05], [2.42, 12.03, 11.32], [0.6, 7.28, 11.71], [3.93, 11.14, 11.85], [3.33, 8.31, 12.91], [1.82, 12.17, 13.05], [4.84, 7.42, 13.44], [0.91, 8.99, 13.7], [4.84, 11.09, 13.97], [1.51, 6.76, 14.24], [2.42, 8.33, 14.5], [3.02, 10.02, 14.89], [3.93, 7.44, 15.03], [0.91, 11.05, 16.09], [1.82, 8.47, 16.23], [2.42, 10.16, 16.62], [3.33, 11.73, 16.88], [4.84, 7.4, 17.15], [3.93, 9.5, 17.42], [0.0, 11.07, 17.68], [0.6, 12.76, 18.07], [1.51, 10.18, 18.21], [0.91, 7.35, 19.27], [4.27, 11.19, 19.41], [2.42, 6.44, 19.78], [3.32, 8.02, 20.07], [2.39, 10.15, 20.27], [1.53, 12.25, 20.6], [4.83, 7.35, 20.84], [0.61, 9.0, 21.26], [1.49, 6.44, 21.35], [3.28, 10.06, 22.38], [4.22, 7.48, 22.59], [4.79, 9.16, 22.96], [0.8, 10.75, 23.08], [2.48, 6.26, 23.31], [1.45, 8.62, 23.89], [2.35, 10.19, 23.88], [2.6, 11.51, 24.82], [3.83, 9.21, 24.54], [0.53, 4.54, 46.4], [2.95, 3.24, 47.19], [2.96, 8.27, 44.71], [0.54, 6.72, 44.63], [0.54, 5.01, 42.36], [2.96, 3.45, 42.36], [2.96, 8.22, 40.07], [0.53, 6.67, 40.07], [0.54, 5.01, 37.78], [2.96, 3.45, 37.78], [2.96, 8.22, 35.48], [0.53, 6.67, 35.48], [0.54, 5.01, 33.19], [2.96, 3.45, 33.19], [2.96, 8.22, 30.9], [0.53, 6.67, 30.9], [0.56, 4.91, 28.68], [2.96, 3.43, 28.59], [3.56, 8.22, 26.52], [1.07, 6.67, 26.45], [0.53, 10.97, 46.4], [2.95, 9.68, 47.19], [2.96, 1.83, 44.71], [0.54, 0.28, 44.63], [0.54, 11.44, 42.36], [2.96, 9.88, 42.36], [2.96, 1.79, 40.07], [0.53, 0.23, 40.07], [0.54, 11.44, 37.78], [2.96, 9.88, 37.78], [2.96, 1.79, 35.48], [0.53, 0.23, 35.48], [0.54, 11.44, 33.19], [2.96, 9.88, 33.19], [2.96, 1.79, 30.9], [0.53, 0.23, 30.9], [0.43, 11.48, 28.58], [2.88, 9.94, 28.64], [2.57, 1.58, 26.45], [0.17, 0.15, 26.3]], "largest_force_eV_per_A": 0.237}, "notes_on_the_results": {"warnings": ["r²SCAN inverts InSb's bands, at least with spin–orbit coupling, so its shifts are those of its p and s levels at Γ, which were told apart once beforehand. Its edges are less sure for that."]}, "run_times": ["structure search with the learned potential PET-MAD and D3 (148 atoms): 601 s on 16 vCPUs (AMD EPYC).", "r²SCAN+rVV10 potentials and edges of a bulk crystal in our DFT code, 2 runs (2 to 9 atoms): 5 to 6 s each on 16 vCPUs (AMD EPYC).", "HSE06 band edges of a bulk crystal in our DFT code, 2 runs (2 to 9 atoms): 6 to 12 s each on 16 vCPUs (AMD EPYC).", "r²SCAN+rVV10 relaxation of a slab in our DFT code, 3 runs (40 to 148 atoms): 58 to 2,436 s each on 16 vCPUs (AMD EPYC, Intel Xeon).", "r²SCAN+rVV10 single point of a slab in our DFT code, 3 runs (40 to 148 atoms): 56 to 330 s each on 16 vCPUs (AMD EPYC, Intel Xeon)."]}